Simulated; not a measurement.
{"formula": "Cs6VP4", "space_group": "P6_3mc", "property": "magnetic ordering temperature, exchange couplings and magnons", "method": {"name": "r²SCAN linear response, with a classical Monte Carlo", "program": "The DFT code and UppASD 6.0.2"}, "notes": ["The spins are turned slightly, with all the electrons free to relax, and the energy is mapped on E = −Σ J e·e over pairs of unit vectors, so a positive J favours parallel spins.", "The model leaves out anisotropy, which can hold a collinear order against a small gain.", "The Curie–Weiss temperature is much rougher than an ordering temperature, and can have the wrong sign where couplings compete.", "A coupling's neighbours are the number of such pairs that an atom of its first site has, on average.", "An element's sites are numbered as they come in the structure."], "caution": "Some of these results are doubtful; see the notes after them.", "values": {"curie_temperature_K": null, "mean_field_temperature_K": 128, "curie_weiss_temperature_K": 27, "model_keeps_the_order": false, "magnon_bandwidth_meV": null, "mean_spins_with_what_they_induce_μB": {"V": 0.23, "P2": 0.34}, "chief_couplings": [{"pair": "V–P2", "distance_Å": 2.28, "neighbours": 3, "spins": "opposed", "J_meV": -10.9}, {"pair": "V–P2", "distance_Å": 6.47, "neighbours": 6, "spins": "opposed", "J_meV": 0.27}, {"pair": "P2–P2", "distance_Å": 3.75, "neighbours": 2, "spins": "parallel", "J_meV": 8.7}, {"pair": "P2–P2", "distance_Å": 5.86, "neighbours": 4, "spins": "parallel", "J_meV": 0.6}, {"pair": "P2–P2", "distance_Å": 6.96, "neighbours": 4, "spins": "parallel", "J_meV": 1.3}, {"pair": "P2–P2", "distance_Å": 8.61, "neighbours": 4, "spins": "parallel", "J_meV": 1.1}, {"pair": "P2–P2", "distance_Å": 8.61, "neighbours": 4, "spins": "parallel", "J_meV": -0.4}]}, "structure": {"cell": {"a": 10.584, "c": 8.681}, "sites": [["Cs", "6c", 0.1439, 0.8561, 0], ["Cs", "6c", 0.4628, 0.5372, 0.3112], ["V", "2b", "1/3", "2/3", 0.7116], ["P", "2b", "1/3", "2/3", 0.9717], ["P", "6c", 0.2151, 0.7849, 0.6283]], "relaxed_in": "r²SCAN+rVV10", "starting_structure": "a guess, made by putting other elements into a known structure and scaling its cell"}, "ground_state": {"method": "r²SCAN+rVV10", "program": "dft", "energy_above_hull_meV_per_atom": 15, "magnetic_order": "ferromagnetic", "kind_of_order_is_decided_in_this_method": false}, "notes_on_the_results": {"notes": ["No d or f shell in it has a moment of over 0.25 μB, so the model takes the atoms with the largest moments for its spins. Such moments needn't act as rigid spins, so its temperatures may be far off.", "In this calculation it is a metal. The moment on P1 (0.16 μB) counts as induced, and not as a spin. Induced moments are by Hirshfeld's partitioning. The spins of V are given the atoms' own moments, by Hirshfeld's partitioning, since the DFT code's figure for the moment that turns with each is much smaller, or of the other sign. The magnons depend on that choice, and are rough.", "All of one atom's couplings add up to: V +31.4, P2 +33.4 meV. In such a sum each counts as positive where it favours this order. The model fades them out between 12 and 24 Å, and each sum is of the faded ones, though the chief couplings are given whole. In the model, parallel spins lie 16 meV per spin above this order, with the structure held.", "Cooled in UppASD, the model ends in a spiral or canted state, 0.08 meV per spin below this order. That gain is 0.5% of the cooled state's energy. In that state the P2–P2 pairs at 6.96 Å that are parallel in this order have a mean cosine of +0.84, and the P2–P2 pairs at 8.61 Å that are parallel in this order have a mean cosine of +0.82.", "In a classical Monte Carlo (UppASD) the cooled state orders at 18 K, against 128 K in mean field. Since that state isn't the collinear order that was calculated, only the mean-field figure, which is nearly the same for both, is given as a value. Many other orders have almost the same energy, and the order in which the simulated sample began may only be frozen in, so the Monte Carlo's figure is an upper bound. In a ferrimagnet the Curie–Weiss temperature describes only the susceptibility far above the transition, and says little about the transition itself.", "The response is on a k-mesh of 150 points, with a smearing of 0.1 eV.", "A metal's distant couplings converge slowly. In our test on 142 metals of up to 16 atoms, by the force theorem, a k-mesh 1.5 times as fine, with the couplings faded out by 36 Å, changed the mean-field temperature by a median 1%. It changed those stiffnesses and magnon speeds that we would give as values by a median 3%, and one in ten by over 14%, and it reversed the order's stability against small turns in 9 of the metals.", "The remaining notes are on the crystal's structure and ground state.", "The magnetic order is undecided, since the lowest states are too close to rank with confidence. DFT often gives a metal weak moments that the real one lacks, so this one's may not be real.", "The ground state's Fermi level lies about 0.5 eV below a gap of about 0.4 eV, with 2 holes between them for every 22 atoms."]}, "run_times": {"this_property": ["r²SCAN single point (22 atoms, 3×3×3 k-mesh, spin-polarised, light settings): 64 s on 4 vCPUs (Intel Xeon).", "r²SCAN single point with exchange couplings (22 atoms, 150 k-points, spin-polarised): 23 min on 16 vCPUs (Intel Xeon).", "UppASD, classical Heisenberg Monte Carlo temperature scan with the model's ground state (8 spins and 2,182 couplings per cell, supercells of some thousands of spins): 39 min on 2 vCPUs (AMD EPYC).", "Together these used 7.5 vCPU-hours."]}}